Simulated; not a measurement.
{"series": "Diffusion of Pd in place of Al, with one Al vacancy, along grain boundaries of CuAl2 (θ phase)", "what_changes": "the boundary", "about": "These values are gathered from the members' own records, and the series may have further members that aren't given here. A pair of members is compared in the methods that have both. The methods disagree on it if two put it in opposite orders, each by more than any stated margin, and it's otherwise too close to tell if one is within that margin. Signs are counted likewise. A percentage is null where the mean size is within the margin. Agreement between methods doesn't show that they're right.", "quantities": [{"quantity": "migration barrier in the easiest direction, in eV", "methods_and_checks": ["r²SCAN forms and saddles in the DFT code, from a learned potential's search, with the other methods as single points on those structures, scaled to their own lattices. They're at 0 K, with one defect in a small periodic cell. Each migration barrier counts from the lowest state in its own cell, so a boundary that binds the mover can have a higher one than the crystal and still carry more. A migration barrier leaves out the cost of forming the defect. Antisites weren't sought beside a guest, while one of the host's own defects stands for any small group that was found with that atom less or more. Too few measurements could be compared to pass or fail our migration barriers in conducting compounds. The mean error of r²SCAN was 1.56 eV for 3 loosely measured activation energies of guests in films of TiN (205% of their size, with all of ours too high). Such measurements disagree widely, and a film may have open gaps between its grains."], "members": [{"member": "(112)[1-10] symmetric tilt boundary", "note": "For Pd in place of Al, with one Al vacancy, at the boundary: its route along [1-10] passes a form with an atom on another element's site, and such routes weren't sought systematically. At the boundary a lone Al vacancy's lowest form has antisites in r²SCAN. Those weren't sought systematically beside the guest, so the pair may be only metastable, and its values don't compare with that vacancy's.", "r²SCAN": 1.79, "PBEsol": 1.78, "RPBE": 1.59}, {"member": "Σ5 (310)[001] symmetric tilt boundary", "r²SCAN": 0.82, "PBEsol": 0.82, "RPBE": 0.65}, {"member": "(211) twin boundary", "note": "At the boundary a lone Al vacancy's lowest form has antisites in r²SCAN. Those weren't sought systematically beside the guest, so the pair may be only metastable, and its values don't compare with that vacancy's.", "r²SCAN": 0.8, "PBEsol": 0.68, "RPBE": 0.66}], "agreement": {"margin": 0.05, "all methods": {"on_each_member's_sign": {"agree": 3, "disagree": 0}, "on_each_pair's_order": {"agree": 2, "disagree": 0, "too_close_to_tell": 1}}, "PBEsol against r²SCAN": {"on_each_member's_sign": {"agree": 3, "disagree": 0}, "on_each_pair's_order": {"agree": 2, "disagree": 0, "too_close_to_tell": 1}, "mean_difference": -0.0433, "mean_absolute_difference_as_percent_of_the_mean_size": 3.8, "mean_absolute_difference_in_changes_between_members_as_percent_of_their_mean_size": 12.1}, "RPBE against r²SCAN": {"on_each_member's_sign": {"agree": 3, "disagree": 0}, "on_each_pair's_order": {"agree": 2, "disagree": 0, "too_close_to_tell": 1}, "mean_difference": -0.17, "mean_absolute_difference_as_percent_of_the_mean_size": 15.0, "mean_absolute_difference_in_changes_between_members_as_percent_of_their_mean_size": 6.1}}}, {"quantity": "segregation energy of the lowest state, in eV (negative where it's bound)", "methods_and_checks": ["r²SCAN forms and saddles in the DFT code, from a learned potential's search, with the other methods as single points on those structures, scaled to their own lattices. They're at 0 K, with one defect in a small periodic cell. Each migration barrier counts from the lowest state in its own cell, so a boundary that binds the mover can have a higher one than the crystal and still carry more. A migration barrier leaves out the cost of forming the defect. Antisites weren't sought beside a guest, while one of the host's own defects stands for any small group that was found with that atom less or more. Too few measurements could be compared to pass or fail our migration barriers in conducting compounds. The mean error of r²SCAN was 1.56 eV for 3 loosely measured activation energies of guests in films of TiN (205% of their size, with all of ours too high). Such measurements disagree widely, and a film may have open gaps between its grains. "], "members": [{"member": "(112)[1-10] symmetric tilt boundary", "note": "For Pd in place of Al, with one Al vacancy, at the boundary: its route along [1-10] passes a form with an atom on another element's site, and such routes weren't sought systematically. At the boundary a lone Al vacancy's lowest form has antisites in r²SCAN. Those weren't sought systematically beside the guest, so the pair may be only metastable, and its values don't compare with that vacancy's.", "r²SCAN": -2.02, "PBEsol": -2.06, "RPBE": -1.94}, {"member": "Σ5 (310)[001] symmetric tilt boundary", "r²SCAN": -1.38, "PBEsol": -1.3, "RPBE": -1.21}, {"member": "(211) twin boundary", "note": "At the boundary a lone Al vacancy's lowest form has antisites in r²SCAN. Those weren't sought systematically beside the guest, so the pair may be only metastable, and its values don't compare with that vacancy's.", "r²SCAN": -1.1, "PBEsol": -1.07, "RPBE": -1.03}], "agreement": {"margin": 0.05, "all methods": {"on_each_member's_sign": {"agree": 3, "disagree": 0}, "on_each_pair's_order": {"agree": 3, "disagree": 0}}, "PBEsol against r²SCAN": {"on_each_member's_sign": {"agree": 3, "disagree": 0}, "on_each_pair's_order": {"agree": 3, "disagree": 0}, "mean_difference": 0.0233, "mean_absolute_difference_as_percent_of_the_mean_size": 3.3, "mean_absolute_difference_in_changes_between_members_as_percent_of_their_mean_size": 13.0}, "RPBE against r²SCAN": {"on_each_member's_sign": {"agree": 3, "disagree": 0}, "on_each_pair's_order": {"agree": 3, "disagree": 0}, "mean_difference": 0.107, "mean_absolute_difference_as_percent_of_the_mean_size": 7.1, "mean_absolute_difference_in_changes_between_members_as_percent_of_their_mean_size": 10.9}}}, {"quantity": "migration barrier in the easiest direction less the perfect crystal's, in eV", "methods_and_checks": ["r²SCAN forms and saddles in the DFT code, from a learned potential's search, with the other methods as single points on those structures, scaled to their own lattices. They're at 0 K, with one defect in a small periodic cell. Each migration barrier counts from the lowest state in its own cell, so a boundary that binds the mover can have a higher one than the crystal and still carry more. A migration barrier leaves out the cost of forming the defect. Antisites weren't sought beside a guest, while one of the host's own defects stands for any small group that was found with that atom less or more. Too few measurements could be compared to pass or fail our migration barriers in conducting compounds. The mean error of r²SCAN was 1.56 eV for 3 loosely measured activation energies of guests in films of TiN (205% of their size, with all of ours too high). Such measurements disagree widely, and a film may have open gaps between its grains."], "members": [{"member": "(112)[1-10] symmetric tilt boundary", "note": "For Pd in place of Al, with one Al vacancy, at the boundary: its route along [1-10] passes a form with an atom on another element's site, and such routes weren't sought systematically. At the boundary a lone Al vacancy's lowest form has antisites in r²SCAN. Those weren't sought systematically beside the guest, so the pair may be only metastable, and its values don't compare with that vacancy's.", "r²SCAN": 1.0, "PBEsol": 0.95, "RPBE": 0.92}, {"member": "Σ5 (310)[001] symmetric tilt boundary", "r²SCAN": 0.02, "PBEsol": 0.0, "RPBE": -0.03}, {"member": "(211) twin boundary", "note": "At the boundary a lone Al vacancy's lowest form has antisites in r²SCAN. Those weren't sought systematically beside the guest, so the pair may be only metastable, and its values don't compare with that vacancy's.", "r²SCAN": 0.01, "PBEsol": -0.14, "RPBE": -0.01}], "agreement": {"margin": 0.05, "all methods": {"on_each_member's_sign": {"agree": 1, "disagree": 0, "too_close_to_tell": 2}, "on_each_pair's_order": {"agree": 2, "disagree": 0, "too_close_to_tell": 1}}, "PBEsol against r²SCAN": {"on_each_member's_sign": {"agree": 1, "disagree": 0, "too_close_to_tell": 2}, "on_each_pair's_order": {"agree": 2, "disagree": 0, "too_close_to_tell": 1}, "mean_difference": -0.0733, "mean_absolute_difference_as_percent_of_the_mean_size": 21.4, "mean_absolute_difference_in_changes_between_members_as_percent_of_their_mean_size": 13.1}, "RPBE against r²SCAN": {"on_each_member's_sign": {"agree": 1, "disagree": 0, "too_close_to_tell": 2}, "on_each_pair's_order": {"agree": 2, "disagree": 0, "too_close_to_tell": 1}, "mean_difference": -0.05, "mean_absolute_difference_as_percent_of_the_mean_size": 14.6, "mean_absolute_difference_in_changes_between_members_as_percent_of_their_mean_size": 6.1}}}, {"quantity": "activation energy of that mover's dilute flux in the easiest direction less the perfect crystal's, in eV (with the segregation energy counted)", "methods_and_checks": ["r²SCAN forms and saddles in the DFT code, from a learned potential's search, with the other methods as single points on those structures, scaled to their own lattices. They're at 0 K, with one defect in a small periodic cell. Each migration barrier counts from the lowest state in its own cell, so a boundary that binds the mover can have a higher one than the crystal and still carry more. A migration barrier leaves out the cost of forming the defect. Antisites weren't sought beside a guest, while one of the host's own defects stands for any small group that was found with that atom less or more. Too few measurements could be compared to pass or fail our migration barriers in conducting compounds. The mean error of r²SCAN was 1.56 eV for 3 loosely measured activation energies of guests in films of TiN (205% of their size, with all of ours too high). Such measurements disagree widely, and a film may have open gaps between its grains. "], "members": [{"member": "(112)[1-10] symmetric tilt boundary", "note": "For Pd in place of Al, with one Al vacancy, at the boundary: its route along [1-10] passes a form with an atom on another element's site, and such routes weren't sought systematically. At the boundary a lone Al vacancy's lowest form has antisites in r²SCAN. Those weren't sought systematically beside the guest, so the pair may be only metastable, and its values don't compare with that vacancy's.", "r²SCAN": -1.03, "PBEsol": -1.11, "RPBE": -1.02}, {"member": "Σ5 (310)[001] symmetric tilt boundary", "r²SCAN": -1.36, "PBEsol": -1.31, "RPBE": -1.24}, {"member": "(211) twin boundary", "note": "At the boundary a lone Al vacancy's lowest form has antisites in r²SCAN. Those weren't sought systematically beside the guest, so the pair may be only metastable, and its values don't compare with that vacancy's.", "r²SCAN": -1.09, "PBEsol": -1.21, "RPBE": -1.04}], "agreement": {"margin": 0.05, "all methods": {"on_each_member's_sign": {"agree": 3, "disagree": 0}, "on_each_pair's_order": {"agree": 2, "disagree": 0, "too_close_to_tell": 1}}, "PBEsol against r²SCAN": {"on_each_member's_sign": {"agree": 3, "disagree": 0}, "on_each_pair's_order": {"agree": 3, "disagree": 0}, "mean_difference": -0.05, "mean_absolute_difference_as_percent_of_the_mean_size": 7.2, "mean_absolute_difference_in_changes_between_members_as_percent_of_their_mean_size": 51.5}, "RPBE against r²SCAN": {"on_each_member's_sign": {"agree": 3, "disagree": 0}, "on_each_pair's_order": {"agree": 2, "disagree": 0, "too_close_to_tell": 1}, "mean_difference": 0.06, "mean_absolute_difference_as_percent_of_the_mean_size": 5.2, "mean_absolute_difference_in_changes_between_members_as_percent_of_their_mean_size": 33.3}}}]}